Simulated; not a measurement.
{"title": "Diffusion of Mo through Ta₂C, as an interstitial", "series": ["Guests in Ta₂C, between the sites", "Mo in conducting carbides, between the sites"], "method": "Plane-wave PAW DFT in our DFT code, in a neutral periodic cell of the ideal crystal, of fixed size, at 0 K, with no zero-point energy or spin–orbit coupling. The learned potential PET-OMat-S 1.0 proposed starting structures, and gives none of the values. r²SCAN relaxed them with quicker settings: a 2×2×2 k-mesh, a smearing of 0.2 eV, coarser grids, larger cores for a host's late metals, and plane waves that fade out around 390 eV. r²SCAN's energies are single points at those structures, on a 6×6×6 mesh (interpolated from a coarser one) with that cutoff at 450 eV and a search for lower electronic and magnetic states, and are extrapolated from a smearing of 0.1 eV to none. PBEsol, RPBE and optB86b-vdW gave single points on the coarse mesh, with spin only where r²SCAN has moments and with those structures stretched to each one's own lattice, and take r²SCAN's correction for the mesh. HSE06 did likewise at r²SCAN's lattice, for r²SCAN's lowest form and highest saddle alone, though a hybrid on so coarse a mesh is unreliable in a conductor. Tantalum has 13 valence electrons.", "search": "The potential found 25 forms and tried 109 paths between them. r²SCAN then made 35 relaxations, screened the saddles that could matter by single points, and made 21 climbing-image elastic bands, from bent starts. No saddle's vibrations were calculated. The search lets the guest push out a host atom that stays near, but adds no other defect to the ideal crystal. This is diffusion through the perfect lattice, while in a real film grain boundaries are often much faster.", "definitions": "The migration barrier is the highest saddle of the lowest path found on which the guest can travel without end, over the defect's lowest form. The highest saddle over the guest's own element is the solution energy plus the barrier. The guest comes from body-centred cubic Mo. The host's formation energy takes its carbon from diamond. A relaxation volume is by how much the defect would swell the crystal at a fixed shape (which the bulk modulus also assumes), and directions are on the conventional cell's three axes.", "known_errors": "Interstitials' barriers in compounds haven't been checked against measurements. In tests, a final mesh 1.6 times as dense moved 9 barriers by 0.01 eV on average (0.4% of their size, and 0.03 eV at most), and 21 vacancies' formation energies by 0.03 eV on average (1.4% of their size, and 0.13 eV at most). Cells of twice the size moved 14 barriers by 0.09 eV on average (3.0% of their size, and 0.39 eV at most), and 12 vacancies' formation energies by 0.07 eV on average (2.3% of their size, and 0.29 eV at most). VASP in our DFT code's place moved 7 barriers by 0.01 eV on average (0.3% of their size, and 0.02 eV at most), and 4 vacancies' formation energies by 0.01 eV on average (0.3% of their size, and 0.02 eV at most). The search can miss a lower path or form. Of 53 routes that a test searched again, twice as hard and with other potentials, 4 ended with a saddle or a resting form over 0.1 eV lower, and 2 with one that much higher, by up to 23% of the barrier. ", "host": {"name": "Ta₂C", "structure": "anti-CdI₂ type", "space_group": "P-3m1 (164)", "r²SCAN lattice constants, Å": [3.11, 3.11, 4.942], "r²SCAN bulk modulus, GPa": 270, "supercell": "108 sites, at least 11.85 Å from their images", "formation energy, eV per atom": {"r²SCAN": -0.73, "PBEsol": -0.67, "RPBE": -0.66, "optB86b-vdW": -0.66}, "r²SCAN mean Bader charges, e": {"Ta": 1.0, "C": -2.01}, "r²SCAN chemical potentials, in eV from the pure elements'": {"Ta-rich": {"Ta": 0.0, "C": -2.19}, "C-rich": {"Ta": -1.1, "C": 0.0}}}, "values": {"migration barrier, eV": {"r²SCAN": 2.76, "PBEsol": 2.81, "RPBE": 2.73, "optB86b-vdW": 2.72, "HSE06": 3.14}, "solution energy, eV": {"r²SCAN": 7.65, "PBEsol": 7.24, "RPBE": 7.18, "optB86b-vdW": 7.2}, "highest saddle over the guest's own element, eV": {"r²SCAN": 10.41, "PBEsol": 10.05, "RPBE": 9.9, "optB86b-vdW": 9.92}, "directions": "That barrier is for travel within the (0 0 1) plane or any equivalent.", "migration barrier in all three dimensions (an upper bound), eV": {"r²SCAN": 3.68, "PBEsol": 3.39, "RPBE": 3.41, "optB86b-vdW": 3.33}, "agreement": "r²SCAN, PBEsol, RPBE and optB86b-vdW put the migration barrier from 2.72 to 2.81 eV, a spread of 3% of r²SCAN's value."}, "rates": {"about": "Each is log₁₀ of a rate in s⁻¹, as ν exp(−E/kT) with that functional's energy. ν is 3.4 THz, the frequency in a sine-shaped well of the limiting hop's r²SCAN height, length and mass. That leaves out the entropy and the number of equivalent hops, which can add two or more decades, and an error of 0.1 eV is 0.75 decades at 400 °C.", "one interstitial's passages over the highest saddle": {"100 °C": {"r²SCAN": -24.8, "PBEsol": -25.5, "RPBE": -24.3, "optB86b-vdW": -24.1}, "400 °C": {"r²SCAN": -8.2, "PBEsol": -8.5, "RPBE": -7.9, "optB86b-vdW": -7.8}, "800 °C": {"r²SCAN": -0.5, "PBEsol": -0.7, "RPBE": -0.3, "optB86b-vdW": -0.2}}}, "the lowest form, in r²SCAN": {"form": "The guest lies off the sites, 2.17 Å from the nearest.", "guest's nearest atoms' distances, Å": {"C": [2.41, 2.41], "Ta": [2.42, 2.42, 2.42, 2.42, 2.42, 2.42]}, "guest's Bader charge, e": -1.17, "guest's Bader volume, Å³": 17.8, "guest's moment, μB": 0.0, "relaxation volume, Å³": 22.7, "atoms around the guest (x y z from it, Å)": "C 0.00 0.00 2.41; C 0.00 0.00 -2.41; Ta 0.00 2.02 -1.34; Ta -1.75 1.01 1.34; Ta 1.75 1.01 1.34; Ta -1.75 -1.01 -1.34; Ta 1.75 -1.01 -1.34; Ta 0.00 -2.02 1.34"}, "the highest saddle, in r²SCAN": {"on a hop in which": "the guest moves 2.15 Å and an atom of Ta moves 2.04 Å", "guest's nearest atoms' distances, Å": {"C": [2.08, 2.63], "Ta": [2.22, 2.35, 2.48]}, "guest's Bader charge, e": -0.52, "guest's Bader volume, Å³": 16.2, "guest's moment, μB": 0.0, "relaxation volume, Å³": 24.3, "atoms around the guest (x y z from it, Å)": "C 0.52 0.94 1.79; Ta 1.12 -1.89 0.29; Ta -1.20 1.95 0.50; Ta -1.14 -0.11 -2.20; C -0.90 -1.88 1.60; Ta 2.07 1.73 0.48; Ta -2.58 -0.97 0.41; Ta 2.05 -0.13 -2.04; Ta -1.00 -0.10 2.91; C -2.62 0.82 1.72; Ta 0.50 2.52 -1.99; C 0.51 0.77 -3.33"}, "path": {"about": "Energies here are r²SCAN's with the quicker settings, over form A, which is the lowest with the final ones. These hops can be repeated without end, and each round advances the guest by 1.56 Å along [1 1 0] on average.", "forms": {"A": {"energy, eV": 0.0, "form": "The guest lies off the sites, 2.17 Å from the nearest."}, "B": {"energy, eV": 1.64, "form": "The guest is on a site of Ta, 0.36 Å from its centre. An atom of Ta (2.4 Å from the guest) lies off the sites, 2.36 Å from an atom of C."}}, "hops": [{"from": "A", "to": "B", "in which": "the guest moves 2.15 Å and an atom of Ta moves 2.04 Å", "top, eV": 2.79}, {"from": "B", "to": "A", "in which": "the guest moves 2.15 Å and an atom of Ta moves 2.04 Å", "top, eV": 2.79}]}, "run_times": ["r²SCAN relaxation of the perfect supercell, in our DFT code (108 atoms): 64 s on 16 vCPUs (AMD EPYC).", "r²SCAN single points at the full cutoff, on the fine mesh with a search for lower electronic states, and on the coarse mesh, in our DFT code, 4 runs (108 to 109 atoms): 601 to 1,159 s each on 16 vCPUs (AMD EPYC).", "single points in PBEsol, RPBE, optB86b-vdW, in our DFT code, 2 runs (108 to 109 atoms): 95 to 557 s each on 8 vCPUs (AMD EPYC).", "relaxations of a reference crystal or molecule in each functional, in our DFT code, 8 runs (1 to 8 atoms): 5 to 25 s each on 8 vCPUs (AMD EPYC).", "a search for forms and paths with the learned potential PET-OMat-S 1.0, which only proposes structures, 2 runs (109 atoms): 1,130 to 1,435 s each on 8 vCPUs (AMD EPYC).", "a stretch of the search for the lowest path, which is many r²SCAN relaxations and elastic bands, in our DFT code, 6 runs (109 atoms): 1,371 to 3,968 s each on 16 vCPUs (AMD EPYC, Intel Xeon).", "single points in HSE06, in our DFT code (109 atoms): 1,813 s on 32 vCPUs (AMD EPYC)."]}